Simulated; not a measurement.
{"formula": "Fr4As2O5", "space_group": "Cm", "property": "Bader charges", "method": {"name": "r²SCAN+rVV10, with Bader's analysis of the density", "program": "our DFT code", "known_error": "In our tests on over 100 crystals, our DFT code's and VASP's mean charges of an element differed by 0.01 e in the median, and by about 0.3 e at most, in perchlorates, where our DFT code's match a calculation with all the electrons."}, "notes": ["A Bader charge is not an oxidation state: in a salt it's usually smaller, and in an alloy it also counts how the atoms share the space.", "Our own script averages the atoms' charges, and gives any maximum of the density on a bond between two like atoms of a non-metal or metalloid to those atoms.", "The values leave out spin–orbit coupling.", "The remaining notes are on the crystal's structure and ground state.", "Nearly all the compounds of Fr from which the hull is built are copies of like elements' compounds, so a missing competing phase is likelier than usual.", "The gap in r²SCAN+rVV10 is typically 20 to 30% too narrow, by our tests."], "values": {"mean_charges_e": {"Fr": 0.85, "As": 1.6, "O": -1.32}, "mean_basin_volumes_Å3": {"Fr": 38.8, "As": 22.6, "O": 16.9}}, "structure": {"cell": {"a": 10.609, "b": 6.866, "c": 7.952, "beta": 100.36}, "sites": [["Fr", "2a", 0, 0, 0], ["Fr", "2a", -0.0028, 0, 0.495], ["Fr", "2a", 0.3283, 0, 0.8266], ["Fr", "2a", 0.6642, 0, 0.1635], ["As", "2a", 0.3633, 0, 0.3303], ["As", "2a", 0.6413, 0, 0.6766], ["O", "2a", 0.5271, 0, 0.4712], ["O", "4b", 0.0919, 0.3018, 0.7829], ["O", "4b", 0.3837, 0.1971, 0.2028]], "relaxed_in": "r²SCAN+rVV10", "starting_structure": "a guess, made by putting other elements into another crystal's structure, with its cell estimated from like compounds, by learned potentials and a fit to DFT's volumes"}, "ground_state": {"method": "r²SCAN+rVV10", "program": "our DFT code", "energy_above_hull_meV_per_atom": 50, "magnetic_order": "none"}, "run_times": {"this_property": ["Our DFT code, r²SCAN+rVV10 single point with Bader charges (11 atoms, 144 k-points): 43 s on 16 vCPUs (Intel Xeon)."]}}